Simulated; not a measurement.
{"formula": "Tl2MgSn2S6", "space_group": "C2/m", "property": "band gap", "method": {"name": "HSE06, without phonons or spin–orbit coupling, but for the values that name the coupling", "program": "dft", "known_error": "In our tests on 150 semiconductors to which it gave 1 to 4 eV, HSE06 missed the measured gap by 0.3 eV on average, and was up to about 1 eV too narrow in ionic ones."}, "notes": ["The change that spin–orbit coupling makes to the gap is from HSE06 made self-consistent with it.", "In our tests on 16 gaps under 4 eV, HSE06 with the coupling was 0.2 eV narrower than measured on average, and it can be 1 eV narrower in an ionic crystal.", "Coordinates of k are in the reciprocal axes of the conventional cell."], "structure": {"cell": {"a": 6.469, "b": 11.167, "c": 7.813, "beta": 105.46}, "sites": [["Tl", "4g", 0, 0.1626, 0], ["Mg", "2c", 0, 0, 0.5], ["Sn", "4h", 0, 0.3327, 0.5], ["S", "4i", 0.2802, 0, 0.3116], ["S", "8j", 0.231, 0.1697, 0.6909]], "relaxed_in": "r²SCAN+rVV10", "starting_structure": "a guess, made by putting other elements into another crystal's structure, and relaxing or resizing it with learned potentials"}, "values": {"band_gap_eV": 1.49, "gap_type": "indirect", "valence_top_at": "zone-boundary point k = (0, 0, 0.5)", "conduction_bottom_at": "zone-boundary point k = (0.5, 0.5, 0)", "least_direct_gap_eV": 1.85, "least_direct_gap_at": "zone-boundary point k = (0, 0, 0.5)", "band_gap_with_spin_orbit_eV": 1.43, "least_direct_gap_with_spin_orbit_eV": 1.76}, "ground_state": {"method": "r²SCAN+rVV10", "program": "dft", "energy_above_hull_meV_per_atom": 0, "band_gap_eV": 1.09, "band_gap_with_spin_orbit_eV": 1.05, "magnetic_order": "none"}, "run_times": {"this_property": ["HSE06 single point with band energies, 2 runs (11 atoms): 9 s (18 k-points, bands at 1 k-point) and 24 s (63 k-points, bands at 4 k-points) on 16 vCPUs (AMD EPYC).", "HSE06+SOC single point with band energies (11 atoms, 18 k-points, bands at 1 k-point): 47 s on 16 vCPUs (AMD EPYC).", "Together these used 21 vCPU-minutes."]}}